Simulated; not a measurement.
{"formula": "Y2Ni3CuSn4", "space_group": "P-4m2", "property": "plasma frequency and Fermi velocity", "method": {"name": "r²SCAN", "program": "The DFT code and BoltzTraP2 26.3.1", "known_error": "In our tests on 28 metals, its plasma frequencies missed the measured ones by 13% in the median and were mostly too high, most of all in the magnets Fe and FeSn, at 1.7 and 2.6 times the measured."}, "notes": ["BoltzTraP2 interpolated the bands from 276 irreducible k-points. The sums over the Fermi surface are at 300 K, without spin–orbit coupling. The plasma frequency is Drude's, unscreened. All electrons are taken to have one mean free path λ, which isn't calculated. Correlations that make electrons heavier are left out."], "values": {"plasma_frequency_eV": 4.89, "rms_fermi_velocity_1e5_m_per_s": 6.74, "resistivity_times_mean_free_path_1e-16_ohm_m2": 14.1, "lowest_plasma_frequency_eV": 4.34, "highest_plasma_frequency_eV": 5.14, "resistivity_times_mean_free_path_along_best_axis_1e-16_ohm_m2": 12.5, "resistivity_times_mean_free_path_along_worst_axis_1e-16_ohm_m2": 18.9}, "structure": {"cell": {"a": 4.341, "c": 10.237}, "sites": [["Y", "2g", 0, 0.5, 0.2409], ["Ni", "1a", 0, 0, 0], ["Ni", "2g", 0, 0.5, 0.6284], ["Cu", "1b", 0.5, 0.5, 0], ["Sn", "1c", 0.5, 0.5, 0.5], ["Sn", "1d", 0, 0, 0.5], ["Sn", "2g", 0, 0.5, 0.8688]], "relaxed_in": "r²SCAN", "starting_structure": "a guess, made by putting other elements into a known structure and scaling its cell"}, "ground_state": {"method": "r²SCAN", "program": "dft", "energy_above_hull_meV_per_atom": 28, "magnetic_order": "none"}, "notes_on_the_results": {"notes": ["The plasma frequency is 5.14 eV in the ab plane and 4.34 along c, with a root mean square of 4.89. On their own k-mesh, these sums have 0.39 states per eV and atom at the Fermi level.", "The resistivity times λ is 12.5 × 10⁻¹⁶ Ω m² in the ab plane and 18.9 along c, with a harmonic mean of 14.1."]}, "run_times": {"this_property": ["r²SCAN single point with band energies (10 atoms, 256 k-points, bands at 50 k-points): 31 s on 4 vCPUs (AMD EPYC).", "r²SCAN single point with band energies, 4 runs (10 atoms, 256 k-points): from 14 s (bands at 126 k-points) to 35 s (bands at 320 k-points) on 16 vCPUs (AMD EPYC), summing to 1.7 min.", "BoltzTraP2, band interpolation and Boltzmann transport, 3 runs (10 atoms, 6 bands): from 8 s (50 irreducible k-points) to 8 s (276 irreducible k-points) on 4 vCPUs (AMD EPYC), summing to 24 s.", "Together these used 31 vCPU-minutes."]}}